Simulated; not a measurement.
{"material": "Fd-3m Si(111) on Fm-3m RbCl(100)", "family": "junctions of semiconductors and insulators", "design": {"substrate": "RbCl", "film": "Si", "fit": 1}, "method": "One abrupt interface between two stoichiometric slabs in vacuum, at 0 K, with the film strained to the substrate. Indices are on the axes of each space group's standard setting. Each crystal was relaxed beforehand in r²SCAN+rVV10 in VASP. The learned potential PET-MAD ranked its faces and endings, and with D3 chose the arrangement, and but for magnetic metals and some other magnets set the film's thinning and inner displacements and each slab's far face, which DFT holds as they are. r²SCAN+rVV10 in our DFT code (PAW, 480 eV, dipole correction) relaxed up to 6 Å on each side of the interface, and the same atoms of each slab alone, for up to three pairs of endings. The values are those of the pair with the highest work of separation less the cost of its two cuts, which is the potential's less what the bare slabs gain in DFT. A bare slab of diamond, Si, Ge or SiC is then run again, as a single point, from parallel and opposed spins on its atoms that lack a fourth neighbour. If that lowers it by over 0.02 J/m², the joined cell is run from the same start. A cell that spin lowers by over 0.005 J/m², and leaves with a force of over 0.3 eV/Å, is relaxed again with it, and each cell's lowest state counts. That is done for the first pair of endings, and for any other that trails it by less than the first's bare slabs gain plus 0.15 J/m², and their ranking then counts each joined cell's gain too. Band edges are those of the unstrained bulk crystals in HSE06, plus any spin–orbit shift, lined up by the atoms' potentials in each slab's middle, and followed to the interface along any field there. The spin–orbit shifts of RbCl are from r²SCAN in VASP.", "check_against_measurements": {"summary": "The valence offsets were compared with published measurements on 103 pairs, whatever face was measured, and the conduction offsets on 40, many of them derived from measured gaps. They were 0.91 and 0.93 eV off (root mean square). Half of the valence offsets were within 0.38 eV, but 19 missed by over 1 eV, and the worst by 3.9 eV. Sorted afterwards, those with a face that is said to be made neutral by a partly filled plane, or with a warning of a field, did no better than predicting no change, and those with a gap of over 6 eV were about 1.2 eV off. The work and the dipole are unchecked. About a fifth of the library was added after this comparison: most of its magnets, ordered alloys and semimetals, every crystal of over 24 atoms, and those with Pr, Nd or a noble gas.", "properties": {"valence offset": {"bar": "missed, with a mean error in a change of 0.92 eV, against a bar of 0.35 and 1.76 for predicting no change", "least_change_taken_as_resolved": "0.95 eV"}, "conduction offset": {"bar": "missed, with a mean error in a change of 0.70 eV, against a bar of 0.35 and 1.42 for predicting no change", "least_change_taken_as_resolved": "0.95 eV"}}}, "known_limit": "Our DFT code often warns that a k-mesh, which is shifted off Γ, lacks the crystal's symmetry. For 107 bulk crystals with that warning, the HSE06 gaps were within 0.1 eV of VASP's. Its effect on the slabs is untested.", "warnings": ["Nothing tests how far the two crystals would react in time, or whether this interface could be grown. Other faces, endings or oxygen contents can give very different values."], "caution": "Some of these results are doubtful; see the notes after them.", "substrate": {"formula": "RbCl", "space_group": "Fm-3m", "lattice_lengths_A": [6.553, 6.553, 6.553], "face": "(100)", "cells_in_the_ending": 1, "outer_planes_before_relaxing": "RbCl, RbCl at 3.3 Å", "on_the_relaxed_bare_face": "each element's outermost atom lies at a depth of 0.0 Å for Cl and 0.0 Å for Rb", "hse06_gap_eV": 6.29, "r2scan_rvv10_gap_without_spin_orbit_coupling_eV": 5.52, "spin_orbit_coupling_included": true, "bare_ionisation_energy_eV": 6.95, "bare_electron_affinity_eV": 0.66}, "film": {"formula": "Si", "space_group": "Fd-3m", "lattice_lengths_A": [5.431, 5.431, 5.431], "face": "(111)", "cells_in_the_ending": 1, "outer_planes_before_relaxing": "Si, Si at 0.8 Å", "note": "The lattice lengths are the unstrained crystal's, and the bare levels the strained film's.", "hse06_gap_eV": 1.12, "r2scan_rvv10_gap_without_spin_orbit_coupling_eV": 0.72, "spin_orbit_coupling_included": false, "bare_ionisation_energy_eV": 5.18, "bare_electron_affinity_eV": 4.06}, "fit": "5 cells of Si(111) on 3 of RbCl(100), with [1-21] along [001], in 64.4 Å² and 121 atoms; the film is strained by +2.4% and −1.5% in the plane and −0.1% along its normal", "values": {"valence_offset_eV": null, "conduction_offset_eV": null, "work_of_separation_J_per_m2": null, "shortest_distance_across_A": null, "interface_dipole_eV": null, "alignment": null}, "standard_errors": {}, "definitions": {"valence_offset_eV": "The film's valence edge less the substrate's.", "conduction_offset_eV": "The film's conduction edge less the substrate's.", "work_of_separation_J_per_m2": "The energy to part the interface into two relaxed slabs, with the film still strained.", "shortest_distance_across_A": "The shortest distance between an atom of the substrate and one of the film.", "interface_dipole_eV": "How far joining raises the film's levels against the substrate's, from where a common vacuum level puts them."}, "search": ["RbCl ends, before relaxing and in one cell of its face, in RbCl, RbCl at 3.3 Å", "Si ends, before relaxing and in one cell of its face, in Si, Si at 0.8 Å", "the far face of Si, away from the interface, is capped with hydrogen, which the count of atoms includes"], "other_endings": [], "bonding": null, "structure": {"cell_A": [[4.634, 4.634, 0.0], [-9.268, 4.634, 0.0], [0.0, 0.0, 57.6]], "symbols": "Rb Cl Rb Cl Rb Cl Rb Cl Rb Cl Rb Cl Rb Cl Rb Cl Rb Cl Rb Cl Rb Cl Rb Cl Rb Cl Rb Cl Rb Cl Rb Cl Rb Cl Rb Cl Si Si Si Si Si Si Si Si Si Si Si Si Si Si Si Si H Si Si Si Si Si Si Si Si Si Si Si Si Si Si Si Si H Si Si Si Si Si Si Si Si Si Si Si Si Si Si Si Si H Si Si Si Si Si Si Si Si Si Si Si Si Si Si Si Si H Si Si Si Si Si Si Si Si Si Si Si Si Si Si Si Si H", "substrate_atoms": 36, "positions_from_the_learned_potential_A": [[-2.32, 6.95, 6.74], [-4.64, 4.64, 6.74], [-4.63, 4.64, 10.0], [-2.31, 6.96, 9.99], [-2.32, 6.95, 13.29], [-4.63, 4.63, 13.29], [-4.63, 4.63, 16.56], [-2.32, 6.95, 16.56], [-2.21, 6.96, 19.79], [-4.58, 4.7, 19.95], [-4.25, 4.63, 23.42], [-2.16, 7.17, 22.9], [2.31, 2.32, 6.74], [-0.0, 0.0, 6.74], [-9.26, 4.64, 10.0], [2.32, 2.32, 9.99], [2.32, 2.32, 13.29], [0.0, 0.0, 13.29], [0.0, 0.0, 16.56], [2.32, 2.32, 16.56], [-6.95, 6.87, 19.75], [-4.65, 9.21, 19.95], [-4.72, 9.05, 23.35], [1.8, 2.16, 24.64], [-2.32, 2.32, 6.74], [-0.0, 4.64, 6.74], [0.01, 4.64, 10.0], [-2.31, 2.32, 9.99], [-2.32, 2.32, 13.29], [-0.0, 4.63, 13.29], [-0.0, 4.63, 16.56], [-2.32, 2.32, 16.56], [-2.3, 2.32, 19.83], [0.09, 4.57, 19.87], [-0.02, 4.8, 23.2], [-2.14, 2.24, 23.0], [-2.6, 3.43, 49.36], [-3.24, 5.57, 48.62], [-3.23, 5.56, 46.27], [-1.09, 4.93, 45.49], [-1.09, 4.92, 43.14], [-2.65, 3.36, 42.36], [-2.63, 3.37, 40.01], [-3.27, 5.52, 39.23], [-3.25, 5.53, 36.88], [-1.11, 4.9, 36.1], [-1.09, 4.92, 33.74], [-2.65, 3.36, 32.97], [-2.65, 3.35, 30.6], [-3.28, 5.5, 29.84], [-3.27, 5.53, 27.47], [-1.21, 4.85, 26.52], [-2.59, 3.44, 50.86], [-5.38, 6.21, 49.36], [3.25, 3.72, 48.62], [3.26, 3.71, 46.27], [-3.87, 7.71, 45.49], [-3.87, 7.7, 43.14], [-5.43, 6.14, 42.36], [-5.41, 6.15, 40.01], [3.22, 3.66, 39.23], [3.24, 3.68, 36.88], [-3.89, 7.68, 36.1], [-3.87, 7.7, 33.74], [-5.43, 6.14, 32.97], [-5.43, 6.12, 30.61], [3.19, 3.63, 29.87], [3.27, 3.63, 27.52], [-3.96, 7.59, 26.52], [-5.37, 6.22, 50.86], [-1.67, 7.13, 49.36], [-6.94, 4.64, 48.62], [-6.94, 4.64, 46.27], [-4.79, 4.0, 45.49], [-4.8, 3.99, 43.14], [-1.72, 7.06, 42.36], [-1.71, 7.08, 40.01], [-6.98, 4.59, 39.23], [-6.96, 4.61, 36.88], [-4.81, 3.97, 36.1], [-4.8, 3.99, 33.74], [-1.72, 7.06, 32.97], [-1.72, 7.06, 30.61], [-7.01, 4.57, 29.83], [-7.07, 4.48, 27.45], [-4.86, 3.93, 26.96], [-1.66, 7.14, 50.86], [1.11, 4.35, 49.36], [0.47, 6.5, 48.62], [0.48, 6.49, 46.27], [-2.01, 1.22, 45.49], [-2.02, 1.21, 43.14], [1.06, 4.28, 42.36], [1.07, 4.3, 40.01], [0.44, 6.44, 39.23], [0.46, 6.46, 36.88], [-2.03, 1.19, 36.1], [-2.02, 1.21, 33.74], [1.06, 4.28, 32.97], [1.05, 4.28, 30.62], [0.42, 6.42, 29.83], [0.34, 6.35, 27.44], [-2.1, 1.13, 26.9], [1.12, 4.36, 50.86], [0.18, 0.65, 49.36], [-0.45, 2.79, 48.62], [-0.45, 2.78, 46.27], [1.69, 2.15, 45.49], [1.69, 2.13, 43.14], [0.13, 0.57, 42.36], [0.15, 0.59, 40.01], [-0.49, 2.74, 39.23], [-0.47, 2.75, 36.88], [1.67, 2.12, 36.1], [1.69, 2.13, 33.74], [0.13, 0.57, 32.97], [0.12, 0.57, 30.61], [-0.5, 2.71, 29.83], [-0.56, 2.77, 27.45], [1.64, 2.08, 26.82], [0.19, 0.66, 50.86]], "relaxed_positions_A": [[-2.32, 6.95, 6.74], [-4.64, 4.64, 6.74], [-4.63, 4.64, 10.0], [-2.31, 6.96, 9.99], [-2.32, 6.95, 13.29], [-4.63, 4.63, 13.29], [-4.63, 4.63, 16.56], [-2.32, 6.95, 16.56], [-2.22, 6.99, 19.82], [-4.57, 4.72, 19.92], [-4.2, 4.71, 23.59], [-2.1, 7.26, 22.91], [2.31, 2.32, 6.74], [-0.0, 0.0, 6.74], [-9.26, 4.64, 10.0], [2.32, 2.32, 9.99], [2.32, 2.32, 13.29], [0.0, 0.0, 13.29], [0.0, 0.0, 16.56], [2.32, 2.32, 16.56], [-6.95, 6.88, 19.79], [-4.66, 9.22, 19.94], [-4.73, 9.09, 23.35], [1.82, 2.18, 24.59], [-2.32, 2.32, 6.74], [-0.0, 4.64, 6.74], [0.01, 4.64, 10.0], [-2.31, 2.32, 9.99], [-2.32, 2.32, 13.29], [0.0, 4.63, 13.29], [0.0, 4.63, 16.56], [-2.32, 2.32, 16.56], [-2.31, 2.34, 19.86], [0.08, 4.58, 19.84], [-0.01, 4.82, 23.15], [-2.15, 2.26, 23.04], [-2.62, 3.4, 49.32], [-3.26, 5.55, 48.57], [-3.25, 5.54, 46.22], [-1.11, 4.9, 45.44], [-1.11, 4.89, 43.1], [-2.67, 3.33, 42.32], [-2.65, 3.35, 39.96], [-3.29, 5.49, 39.18], [-3.27, 5.51, 36.83], [-1.13, 4.88, 36.05], [-1.11, 4.89, 33.7], [-2.67, 3.33, 32.92], [-2.66, 3.34, 30.55], [-3.31, 5.47, 29.77], [-3.24, 5.54, 27.4], [-1.23, 4.84, 26.37], [-2.61, 3.41, 50.81], [-5.4, 6.18, 49.32], [3.23, 3.69, 48.57], [3.24, 3.69, 46.22], [-3.89, 7.68, 45.44], [-3.89, 7.67, 43.1], [-5.45, 6.11, 42.32], [-5.43, 6.13, 39.96], [3.2, 3.64, 39.18], [3.22, 3.66, 36.83], [-3.91, 7.66, 36.05], [-3.89, 7.67, 33.7], [-5.45, 6.11, 32.92], [-5.45, 6.1, 30.56], [3.18, 3.62, 29.83], [3.3, 3.58, 27.48], [-3.96, 7.57, 26.4], [-5.39, 6.19, 50.81], [-1.69, 7.11, 49.32], [-6.96, 4.62, 48.57], [-6.96, 4.61, 46.22], [-4.81, 3.98, 45.44], [-4.82, 3.97, 43.1], [-1.74, 7.04, 42.32], [-1.73, 7.05, 39.96], [-7.0, 4.57, 39.18], [-6.98, 4.58, 36.83], [-4.83, 3.95, 36.05], [-4.82, 3.97, 33.7], [-1.74, 7.04, 32.92], [-1.74, 7.04, 30.55], [-7.02, 4.55, 29.78], [-7.12, 4.46, 27.4], [-4.86, 3.92, 27.14], [-1.68, 7.12, 50.81], [1.09, 4.33, 49.32], [0.45, 6.47, 48.57], [0.46, 6.47, 46.22], [-2.03, 1.2, 45.44], [-2.04, 1.18, 43.1], [1.04, 4.26, 42.32], [1.05, 4.27, 39.96], [0.42, 6.42, 39.18], [0.44, 6.44, 36.83], [-2.05, 1.17, 36.05], [-2.04, 1.18, 33.7], [1.04, 4.26, 32.92], [1.04, 4.27, 30.57], [0.41, 6.41, 29.77], [0.31, 6.31, 27.36], [-2.09, 1.11, 27.03], [1.1, 4.34, 50.81], [0.16, 0.62, 49.32], [-0.48, 2.77, 48.57], [-0.47, 2.76, 46.22], [1.67, 2.12, 45.44], [1.67, 2.11, 43.1], [0.11, 0.55, 42.32], [0.13, 0.57, 39.96], [-0.51, 2.71, 39.18], [-0.49, 2.73, 36.83], [1.65, 2.1, 36.05], [1.67, 2.11, 33.7], [0.11, 0.55, 32.92], [0.11, 0.56, 30.57], [-0.52, 2.7, 29.77], [-0.56, 2.8, 27.39], [1.63, 2.07, 26.8], [0.17, 0.63, 50.81]], "largest_force_eV_per_A": 0.196}, "spins_of_the_dangling_bonds": ["from a start with opposed spins, and in our DFT code's spheres, the 5 atoms with dangling bonds on Si's joining face keep 0.22 to 0.23 µB, of both signs, when it's bare, and 0.00 to 0.17 µB in the joined cell", "spin on the dangling bonds of its joining face lowers Si's bare slab by 0.20 J/m², once it's relaxed again", "starting the dangling bonds with spin lowers the joined cell by 0.03 J/m²"], "notes_on_the_results": {"warnings": ["Alone, the slab of Si isn't fully reconstructed, and only its spins keep states out of the depths of its gap. Its bare levels, the dipole and the work may therefore be far from a real surface's, and so may the line-up where the crystals hardly bond.", "The joined cell has rearranged, moving an atom of Cl in RbCl by 1.6 Å, and another search could end elsewhere.", "The dangling bonds' spins were started only in the collinear ways that the method names, on structures that were found without them. r²SCAN often favours magnetism too much, and the real face may have none."], "why_null": "Values of valence_offset_eV, conduction_offset_eV, work_of_separation_J_per_m2, shortest_distance_across_A, interface_dipole_eV, alignment and bonding that aren't known to be sound are left out."}, "run_times": ["structure search with the learned potential PET-MAD and D3 (121 atoms): 214 s on 16 vCPUs (AMD EPYC).", "r²SCAN+rVV10 potentials and edges of a bulk crystal in our DFT code, 2 runs (2 atoms): 4 to 5 s each on 16 vCPUs (AMD EPYC, Intel Xeon).", "HSE06 band edges of a bulk crystal in our DFT code, 2 runs (2 atoms): 5 to 6 s each on 16 vCPUs (AMD EPYC, Intel Xeon).", "r²SCAN+rVV10 relaxation of a slab in our DFT code, 3 runs (36 to 121 atoms): 37 to 637 s each on 16 vCPUs (Intel Xeon).", "r²SCAN+rVV10 single point of a slab in our DFT code, 3 runs (36 to 121 atoms): 15 to 129 s each on 16 vCPUs (AMD EPYC, Intel Xeon).", "r²SCAN+rVV10 single point of a slab, from further starts of its spins, in our DFT code, 4 runs (85 to 121 atoms): 54 to 396 s each on 16 vCPUs (AMD EPYC, Intel Xeon).", "r²SCAN+rVV10 relaxation of a slab, from further starts of its spins, in our DFT code (85 atoms): 128 s on 16 vCPUs (AMD EPYC).", "HSE06 band edges of RbCl, at listed points and over the zone, in our DFT code (2 atoms): 8 s on 16 vCPUs (AMD EPYC).", "HSE06 band edges of Si, at listed points and over the zone, in our DFT code (2 atoms): 7 s on 16 vCPUs (AMD EPYC)."]}